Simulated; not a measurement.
{"series": "Thermal ALD from TiBr4 and SiH3Cl", "what_changes": "the film or its face", "about": "These values are gathered from the members' own records, and the series may have further members that aren't given here. A pair of members is compared in the methods that have both. The methods disagree on it if two put it in opposite orders, each by more than any stated margin, and it's otherwise too close to tell if one is within that margin. Signs are counted likewise. A percentage is null where the mean size is within the margin. Agreement between methods doesn't show that they're right.", "quantities": [{"quantity": "the lowest temperature at which the film grows, limited or not, in K", "methods_and_checks": ["Our own mean-field simulations of thermal ALD on one face of the film, every 25 °C from 50 to 650 °C, with rate constants from plane-wave DFT: rev-vdW-DF2's structures and vibrations, and each functional's single points. The model has only the film's own surface and buries free carbon only where a quantity says so, so it can miss the decomposition that ends a real window. It assumes that by-products never return, so that an uphill cycle can run, that a dose of Si or B limits itself, and that just one layer of a compound film can react in a cycle, and mixes freely. It also assumes that H and a co-reactant's own species don't crowd the precursor's, though in DFT's layers they do. Many windows rest on that, so a note gives rev-vdW-DF2's value with shared crowding where it differs. Each cycle has its own list of steps, whose choice can change a carbon-bearing precursor's growth hundreds of times, and decide whether there is any. A full layer can jam, since a step's products need their whole size in it, which can give a false lack of growth. Growth can be very sensitive to those sizes: making one residue 7% smaller cut one cycle's a hundredfold, and giving fragments that differ only in H their own sizes, in place of one, moved some onsets by over 200 K, in several functionals alike. Growth counts as the film's where it's near its composition, the precursor doesn't go on depositing with its residues, and no one foreign solid stays favoured, with over one atom a nm² of its foreign elements on the face, through all the doses (in unlimited growth, the precursor's) of the last cycle, or of most of the last ones where they swing. One usually is after some dose, so a real film may be impure. Growth doesn't count as self-limited where a longer dose of the precursor, or of a co-reactant with Al or Zn, was found to raise the deposit steeply, to several layers. All four functionals put every checked deposition from a halide, a carbonyl or RuO4 too far uphill, by about half of its enthalpy's mean size, so a lack of growth, or etching, may be false even where they agree. This model missed our pass mark against published processes (70% of each outcome right, and temperatures within 50 K, better than guessing their median and 75% in order). So did an earlier version, whose cases guided its changes. It ran at its own doses, on flat faces, and is fitted to no case, but wasn't built blind to any. Growth counted, self-limited or not, at any temperature that the paper tried, unless one foreign solid stayed favoured. The figures are rev-vdW-DF2's. Its new cases are too few for a pass. Of 6 processes that grew the metal, it grew it in 3, but all of those are just old cases with one more dose. In 6 that grew an oxide or a nitride, it grew no metal, but nothing else either. For 7 precursors, its temperatures of decomposition were a mean 219 K from the published ones (42% of the absolute temperature; +162 K with its sign), or 120 K (23%; +40 K) if their carbon can become graphite, against 85 K for guessing their median. Many of the published ones are only upper bounds, and one is disputed. On the old cases, which are no test of the changes, it grew the metal in 19 of the 24 that did (RPBE in 4, and rev-vdW-DF2 in 2 if every adsorbate crowds every other), and wrongly in 3 of the 11 that didn't. It was off by 78 K (16%; +58 K) in 18 lowest reported temperatures of growth, against 47 K for guessing, and by 267 K (50%; +255 K) in 8 of decomposition, or 126 K (24%; +37 K) with graphite, against 86 K. Temperatures outside 50 to 650 °C count as those ends, and without graphite 9 of the 15 precursors didn't decompose below 650 °C. Most of the processes that grew the metal burn the ligands of Ru, Rh or Ir, and none confirms the model's growth from a chloride, or of a silicide or an aluminide. The model also missed our pass mark on published processes for Co, Cu, Ni, Pt, W and four nitrides, with no silicide or aluminide among them. They were listed beforehand, but the model was then changed after runs on closely related cycles, and a few weren't calculated. In rev-vdW-DF2 it grew the metal in 13 of 15 that did (7 if every adsorbate crowds every other, and 4 in RPBE), though two of those were only a Cu precursor's own decomposition. The count stayed at 13 until more of nitrogen's steps were added, which made it 14, but that came after these results had been seen, so the gain is no test. It grew the metal in just 2 of 12 more that had been set aside as poorer tests. It grew a conducting nitride in 2 of 10 that did, and only from 450 °C. Of 28 that gave an oxide, another nitride or nothing, it wrongly grew the conductor in 11 (4 with that crowding), and nothing in 14. With O₂ or O₃ as the only co-reactant, all 12 processes of Co, Cu, Ni and W really gave oxides, but it gave the metal in 7. It was off by a mean 122 K (23% of the absolute temperature; +89 K with its sign) in 11 lowest reported temperatures of growth, most of all on the nitrides, against 79 K for guessing their median. In 11 temperatures of decomposition, many only bounds and none on Cu or Ni, it was off by 264 K (51%; +264 K), or 135 K (26%; +84 K) with graphite, against 66 K. Those figures count as 650 °C the 2 that didn't grow below that, and the 7 that didn't decompose (1 with graphite)."], "members": [{"member": "C49-TiSi₂(021)", "note": "None up to 923 K in RPBE. With shared crowding, 623 K. Near or below the simulated amounts of SiCl*, DFT's layers rebuild the face or react, so their saturation is unsure, and a real face may go on reacting.", "rev-vdW-DF2": 523.0, "r²SCAN+rVV10": 598.0, "optB88-vdW": 523.0}, {"member": "C54-TiSi₂(111)", "note": "None up to 923 K in RPBE. With shared crowding, none. At 375 °C in r²SCAN+rVV10 the cycles don't settle, but swing, and their mean is given. Such swings need the model's uniform layer, and may not be real. Near or below the simulated amounts of Si*, DFT's layers rebuild the face or react, so their saturation is unsure, and a real face may go on reacting.", "rev-vdW-DF2": 598.0, "r²SCAN+rVV10": 623.0, "optB88-vdW": 523.0}, {"member": "C54-TiSi₂(131)", "note": "None up to 923 K in rev-vdW-DF2 and r²SCAN+rVV10. Up to 400 °C the film is etched as TiBr3 in only some functionals (400 °C in RPBE), so that may be their error. Near or below the simulated amounts of Si*, DFT's layers rebuild the face or react, so their saturation is unsure, and a real face may go on reacting.", "optB88-vdW": 773.0, "RPBE": 573.0}, {"member": "TiSi(210)", "note": "None up to 923 K in rev-vdW-DF2, r²SCAN+rVV10, optB88-vdW and RPBE."}], "agreement": {"margin": 25.0, "all methods but RPBE": {"on_each_member's_sign": {"agree": 2, "disagree": 0}, "on_each_pair's_order": {"agree": 0, "disagree": 0, "too_close_to_tell": 1}}, "all methods": {"on_each_member's_sign": {"agree": 3, "disagree": 0}, "on_each_pair's_order": {"agree": 0, "disagree": 0, "too_close_to_tell": 1}}, "rev-vdW-DF2 against optB88-vdW": {"on_each_member's_sign": {"agree": 2, "disagree": 0}, "on_each_pair's_order": {"agree": 0, "disagree": 0, "too_close_to_tell": 1}, "mean_difference": 37.5, "mean_absolute_difference_as_percent_of_the_mean_size": 7.2, "mean_absolute_difference_in_changes_between_members_as_percent_of_their_mean_size": null}, "r²SCAN+rVV10 against optB88-vdW": {"on_each_member's_sign": {"agree": 2, "disagree": 0}, "on_each_pair's_order": {"agree": 0, "disagree": 0, "too_close_to_tell": 1}, "mean_difference": 87.5, "mean_absolute_difference_as_percent_of_the_mean_size": 16.7, "mean_absolute_difference_in_changes_between_members_as_percent_of_their_mean_size": null}}}, {"quantity": "the width of the film's window of self-limited growth up to 400 °C, in K (25 for each temperature in it)", "methods_and_checks": ["Our own mean-field simulations of thermal ALD on one face of the film, every 25 °C from 50 to 650 °C, with rate constants from plane-wave DFT: rev-vdW-DF2's structures and vibrations, and each functional's single points. The model has only the film's own surface and buries free carbon only where a quantity says so, so it can miss the decomposition that ends a real window. It assumes that by-products never return, so that an uphill cycle can run, that a dose of Si or B limits itself, and that just one layer of a compound film can react in a cycle, and mixes freely. It also assumes that H and a co-reactant's own species don't crowd the precursor's, though in DFT's layers they do. Many windows rest on that, so a note gives rev-vdW-DF2's value with shared crowding where it differs. Each cycle has its own list of steps, whose choice can change a carbon-bearing precursor's growth hundreds of times, and decide whether there is any. A full layer can jam, since a step's products need their whole size in it, which can give a false lack of growth. Growth can be very sensitive to those sizes: making one residue 7% smaller cut one cycle's a hundredfold, and giving fragments that differ only in H their own sizes, in place of one, moved some onsets by over 200 K, in several functionals alike. Growth counts as the film's where it's near its composition, the precursor doesn't go on depositing with its residues, and no one foreign solid stays favoured, with over one atom a nm² of its foreign elements on the face, through all the doses (in unlimited growth, the precursor's) of the last cycle, or of most of the last ones where they swing. One usually is after some dose, so a real film may be impure. Growth doesn't count as self-limited where a longer dose of the precursor, or of a co-reactant with Al or Zn, was found to raise the deposit steeply, to several layers. All four functionals put every checked deposition from a halide, a carbonyl or RuO4 too far uphill, by about half of its enthalpy's mean size, so a lack of growth, or etching, may be false even where they agree. This model missed our pass mark against published processes (70% of each outcome right, and temperatures within 50 K, better than guessing their median and 75% in order). So did an earlier version, whose cases guided its changes. It ran at its own doses, on flat faces, and is fitted to no case, but wasn't built blind to any. Growth counted, self-limited or not, at any temperature that the paper tried, unless one foreign solid stayed favoured. The figures are rev-vdW-DF2's. Its new cases are too few for a pass. Of 6 processes that grew the metal, it grew it in 3, but all of those are just old cases with one more dose. In 6 that grew an oxide or a nitride, it grew no metal, but nothing else either. For 7 precursors, its temperatures of decomposition were a mean 219 K from the published ones (42% of the absolute temperature; +162 K with its sign), or 120 K (23%; +40 K) if their carbon can become graphite, against 85 K for guessing their median. Many of the published ones are only upper bounds, and one is disputed. On the old cases, which are no test of the changes, it grew the metal in 19 of the 24 that did (RPBE in 4, and rev-vdW-DF2 in 2 if every adsorbate crowds every other), and wrongly in 3 of the 11 that didn't. It was off by 78 K (16%; +58 K) in 18 lowest reported temperatures of growth, against 47 K for guessing, and by 267 K (50%; +255 K) in 8 of decomposition, or 126 K (24%; +37 K) with graphite, against 86 K. Temperatures outside 50 to 650 °C count as those ends, and without graphite 9 of the 15 precursors didn't decompose below 650 °C. Most of the processes that grew the metal burn the ligands of Ru, Rh or Ir, and none confirms the model's growth from a chloride, or of a silicide or an aluminide. The model also missed our pass mark on published processes for Co, Cu, Ni, Pt, W and four nitrides, with no silicide or aluminide among them. They were listed beforehand, but the model was then changed after runs on closely related cycles, and a few weren't calculated. In rev-vdW-DF2 it grew the metal in 13 of 15 that did (7 if every adsorbate crowds every other, and 4 in RPBE), though two of those were only a Cu precursor's own decomposition. The count stayed at 13 until more of nitrogen's steps were added, which made it 14, but that came after these results had been seen, so the gain is no test. It grew the metal in just 2 of 12 more that had been set aside as poorer tests. It grew a conducting nitride in 2 of 10 that did, and only from 450 °C. Of 28 that gave an oxide, another nitride or nothing, it wrongly grew the conductor in 11 (4 with that crowding), and nothing in 14. With O₂ or O₃ as the only co-reactant, all 12 processes of Co, Cu, Ni and W really gave oxides, but it gave the metal in 7. It was off by a mean 122 K (23% of the absolute temperature; +89 K with its sign) in 11 lowest reported temperatures of growth, most of all on the nitrides, against 79 K for guessing their median. In 11 temperatures of decomposition, many only bounds and none on Cu or Ni, it was off by 264 K (51%; +264 K), or 135 K (26%; +84 K) with graphite, against 66 K. Those figures count as 650 °C the 2 that didn't grow below that, and the 7 that didn't decompose (1 with graphite)."], "members": [{"member": "C49-TiSi₂(021)", "note": "With shared crowding, 75 K. Near or below the simulated amounts of SiCl*, DFT's layers rebuild the face or react, so their saturation is unsure, and a real face may go on reacting.", "RPBE": 0.0}, {"member": "C54-TiSi₂(111)", "note": "With shared crowding, 0 K. At 375 °C in r²SCAN+rVV10 the cycles don't settle, but swing, and their mean is given. Such swings need the model's uniform layer, and may not be real. Near or below the simulated amounts of Si*, DFT's layers rebuild the face or react, so their saturation is unsure, and a real face may go on reacting.", "RPBE": 0.0}, {"member": "C54-TiSi₂(131)", "note": "Up to 400 °C the film is etched as TiBr3 in only some functionals (400 °C in RPBE), so that may be their error. Near or below the simulated amounts of Si*, DFT's layers rebuild the face or react, so their saturation is unsure, and a real face may go on reacting.", "rev-vdW-DF2": 0.0, "r²SCAN+rVV10": 0.0, "optB88-vdW": 0.0}, {"member": "TiSi(210)", "rev-vdW-DF2": 0.0, "r²SCAN+rVV10": 0.0, "optB88-vdW": 0.0, "RPBE": 0.0}]}]}